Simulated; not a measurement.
{"reaction": "Pt(CH3)2(cod) + AlH3 → PtH(CH3)(cod) + AlH2(CH3)", "what": "Exchange of ligands in the gas: CH3 on Pt changes places with H on the Al of AlH3.", "abbreviations": {"cod": "1,5-cyclooctadiene, C8H12"}, "about": "One reaction of two uncharged molecules in the gas. The first is a precursor for atomic layer or chemical vapour deposition, a fragment of one or the product of its earlier exchanges, and the other a co-reactant, etchant, by-product or radical that it may meet. Such reactions run where doses overlap, and are only analogues of those on a surface. The reaction was listed by rule, so the same pair may react faster in another way, and its molecules may never have been made. Each is taken as a monomer, though some, such as BH3 and many of Al's, dimerise. Formulas show which atoms are joined, and no multiple bonds.", "method": {"program": "PySCF 2.15.1, in Gaussian basis sets with density fitting. Elements beyond Kr have scalar-relativistic core potentials, and lighter ones no relativity.", "search": "The learned potential OrbMol-v2 searched each molecule's shapes, conformers and spins. It sought the path from random guesses with the bonds half made, and by drawing the free molecules together, and followed each saddle down on both sides. Isomers of one complex are taken to interconvert freely.", "structures": "The lowest few forms of each molecule and the lowest path's saddles were relaxed in ωB97X-D3(BJ), in def2-TZVP with def2-SVP on C and H. So were that path's intermediates, and the reactants' complex and the deepest one where the potential binds them by over 34 kJ/mol, in one whole spin. That functional also gave the harmonic vibrations (by finite differences), the dipoles, the Mayer bond orders and the Hirshfeld charges, whose free atoms are spherical, spin-restricted Hartree–Fock ones.", "energies": "Single points on those structures in def2-TZVPD, with no counterpoise correction. ωB97M-V is the main method, and each molecule has the spin that is lowest in it. Open shells are unrestricted, and so is a singlet saddle, pair's complex or molecule with a partly filled d shell, where ωB97X-D3(BJ) finds that lower. Those states were tested for stability only in that functional, from which the others start. The d⁰ molecules of Cr, Ru and Os were tested too, unless a doubt says otherwise, but are taken as open shells only where all four functionals prefer that by 8 kJ/mol or more, since exact exchange favours it. Other singlet molecules are restricted and untested. r²SCAN has no exact exchange, and usually puts barriers too low. Spin–orbit coupling is left out, but for the levels of free O, OH and halogen atoms, which are from separate first-order PBE0 runs in our DFT code.", "thermal_terms": "Ideal gases at 1 bar, of rigid rotors with unscaled harmonic vibrations, each in one conformer. The entropy of modes under about 100 cm⁻¹ is damped by Grimme's formula. All the methods share these terms.", "rates": "Transition-state theory from the free reactants over each saddle, with Eckart's tunnelling. That is in series with their meeting, as hard spheres 5 Å across, and with the products' parting, by detailed balance with such a meeting (or for a single product, with its falling apart at kT/h). They're forward rates, in the limit of high pressure, with any complex in a steady state. An error of 10 kJ/mol changes one eightfold at 300 °C. The shared entropies' error can be tenfold too, and isn't in the spread."}, "known_errors": ["Against measurements on small molecules, ωB97M-V missed three of our five marks. Its reaction enthalpies are off by 7 kJ/mol on average (8%) in 27 cases with no transition metal, which passed, and by 20 (24%) in 14 with one, which missed. Its 16 rates of abstraction are off threefold on average, which passed. Its 12 other rates are off twentyfold, and their changes between like cases by 106%, which missed. The worst are its only two of transition metals: Ti(NMe2)4 with NH3 is ten million times too slow, for no known reason, and Fe(CO)4 with H2, which changes spin, 20,000 times too fast. Its 20 activation energies are off by 7 kJ/mol (42%), which missed. In that order CCSD(T), which lacks that Ti case, is off by 6%, 16%, elevenfold, eightfold and 21%. Four more cases have no calculated rate. Nearly all the rates are of silanes and germanes, and none is of Mo, W, Ru, Rh or Ir, nor of an exchange between centres, a silylation, an addition to an oxo or a transfer of O.", "In 47 random cases with a rate, most of them small, a separate search from other random starts gave one over ten times higher in 1 (2%), by 300,000 times, and over ten times lower in 2.", "DFT refines only the potential's lowest saddle for a stage, unless that fails. "], "molecules": {"Pt(CH3)2(cod)": {"spin": "singlet", "reacting_bonds": ["Pt–C 2.06 Å, order 0.93"], "charges_e": ["Pt +0.36"], "dipole_D": 3.82, "symmetry_number": 2}, "AlH3": {"spin": "singlet", "reacting_bonds": ["Al–H 1.59 Å, order 0.95"], "charges_e": ["Al +0.49"], "dipole_D": 0.0, "symmetry_number": 6}, "PtH(CH3)(cod)": {"spin": "singlet", "reacting_bonds": ["Pt–H 1.59 Å, order 0.92"], "charges_e": ["Pt +0.27"], "dipole_D": 4.08, "symmetry_number": 1}, "AlH2(CH3)": {"spin": "singlet", "reacting_bonds": ["Al–C 1.95 Å, order 1.07"], "charges_e": ["Al +0.52"], "dipole_D": 0.82, "symmetry_number": 2}}, "reaction_enthalpy_at_298_K_kJ_mol": {"ωB97M-V": -40.9, "PW6B95-D3(BJ)": -39.9, "PBE0-D3(BJ)": -40.8, "r²SCAN-D4": -41.1, "range": "1.2 kJ/mol, 3% of their mean size", "signs": "agree"}, "of_which_zero_point_kJ_mol": 1.8, "reaction_entropy_at_298_K_J_mol_K": 37.7, "ωB97M-V_reaction_free_energy_at_1_bar_kJ_mol": {"100 °C": -54.8, "200 °C": -58.2, "300 °C": -61.5, "400 °C": -64.8}, "paths": [{"whole_spin": "singlet", "tries": 208, "path": "The lowest found. A lower one may exist.", "stages": [{"saddle_between": "the reactants' complex and an intermediate with both the old and the new bonds, by descents on the potential, whose saddle is like this one", "imaginary_mode_cm-1": "126i", "enthalpy_over_the_free_reactants_at_298_K_kJ_mol": {"ωB97M-V": -56.2, "PW6B95-D3(BJ)": -60.8, "PBE0-D3(BJ)": -61.5, "r²SCAN-D4": -57.7, "range": "5.3 kJ/mol, 9% of their mean size", "signs": "agree"}, "of_which_zero_point_kJ_mol": 10.2, "entropy_at_298_K_J_mol_K": -167.0, "parting": ["Pt–C 2.13 Å, order 0.76", "Al–H 1.63 Å, order 0.76"], "forming": ["Pt–H 2.33 Å, order 0.14", "Al–C 2.33 Å, order 0.37"], "other_bonds_between_the_two": ["Pt–Al 2.66 Å, order 0.35"], "charge_on_the_first_reactants_atoms_e": 0.29, "structure_Å": "Pt 0.00 0.00 0.00; C 1.63 0.64 -1.22; H 2.62 0.33 -0.86; H 1.49 1.71 -1.01; H 1.64 0.62 -2.33; C -1.25 0.87 -1.40; H -0.97 0.63 -2.43; H -2.30 0.55 -1.25; H -1.21 1.97 -1.28; C -1.61 -0.80 1.26; H -2.40 -1.07 0.55; C -1.45 0.56 1.53; H -2.14 1.25 1.04; C -0.69 1.15 2.69; H -1.34 1.18 3.58; H -0.46 2.20 2.44; C 0.62 0.42 3.03; H 0.44 -0.42 3.71; H 1.29 1.10 3.57; C 1.36 -0.09 1.79; H 2.23 0.49 1.48; C 1.23 -1.37 1.29; H 2.02 -1.74 0.62; C 0.29 -2.44 1.82; H 0.74 -2.92 2.70; H 0.21 -3.21 1.04; C -1.12 -1.93 2.16; H -1.18 -1.60 3.21; H -1.83 -2.77 2.07; Al 0.92 -1.42 -2.06; H 0.49 -1.06 -3.55; H 2.34 -2.12 -1.82; H -0.28 -2.02 -1.13"}, {"no_saddle_in_DFT": "The potential has one between an intermediate with both the old and the new bonds and the products' complex. DFT converged one from it, but its descents didn't reach those minima.", "electronic_energy_of_the_potentials_saddle_over_the_free_reactants_kJ_mol": {"ωB97M-V": -85.9, "PW6B95-D3(BJ)": -89.2, "PBE0-D3(BJ)": -93.3, "r²SCAN-D4": -90.2, "range": "7.4 kJ/mol, 8% of their mean size", "signs": "agree"}}], "lowest_complexes_found": [{"what": "the products' complex", "enthalpy_over_the_free_reactants_at_298_K_kJ_mol": {"ωB97M-V": -140.6, "PW6B95-D3(BJ)": -142.2, "PBE0-D3(BJ)": -153.0, "r²SCAN-D4": -150.7, "range": "12.4 kJ/mol, 8% of their mean size", "signs": "agree"}, "entropy_at_298_K_J_mol_K": -152.4, "parting": ["Pt–C 4.01 Å, order 0.00", "Al–H 1.79 Å, order 0.45"], "forming": ["Pt–H 1.77 Å, order 0.47", "Al–C 1.95 Å, order 1.11"], "other_bonds_between_the_two": ["Pt–Al 2.51 Å, order 0.39", "Pt–H 1.78 Å, order 0.42"], "charge_on_the_first_reactants_atoms_e": 0.08}, {"what": "an intermediate with both the old and the new bonds", "enthalpy_over_the_free_reactants_at_298_K_kJ_mol": {"ωB97M-V": -84.3, "PW6B95-D3(BJ)": -86.0, "PBE0-D3(BJ)": -93.5, "r²SCAN-D4": -91.7, "range": "9.2 kJ/mol, 10% of their mean size", "signs": "agree"}, "entropy_at_298_K_J_mol_K": -153.9, "parting": ["Pt–C 2.45 Å, order 0.38", "Al–H 1.80 Å, order 0.42"], "forming": ["Pt–H 1.72 Å, order 0.46", "Al–C 2.07 Å, order 0.73"], "other_bonds_between_the_two": ["Pt–Al 2.53 Å, order 0.37"], "charge_on_the_first_reactants_atoms_e": 0.21}, {"what": "the reactants' complex", "enthalpy_over_the_free_reactants_at_298_K_kJ_mol": {"ωB97M-V": -70.4, "PW6B95-D3(BJ)": -77.8, "PBE0-D3(BJ)": -71.8, "r²SCAN-D4": -70.7, "range": "7.4 kJ/mol, 10% of their mean size", "signs": "agree"}, "entropy_at_298_K_J_mol_K": -148.5, "parting": ["Pt–C 2.05 Å, order 0.97", "Al–H 1.61 Å, order 0.89"], "forming": ["Pt–H 3.19 Å, order 0.04", "Al–C 2.92 Å, order 0.09"], "other_bonds_between_the_two": ["Pt–Al 2.63 Å, order 0.42"], "charge_on_the_first_reactants_atoms_e": 0.34}]}], "rates": {"°C": [100, 200, 300, 400], "log10_rate_constant_cm3_per_molecule_and_s": {"ωB97M-V": [-9.4, -9.4, -9.8, -10.3], "PW6B95-D3(BJ)": [-9.4, -9.4, -9.5, -10.0], "PBE0-D3(BJ)": [-9.4, -9.4, -9.5, -9.9], "r²SCAN-D4": [-9.4, -9.4, -9.7, -10.2], "range": [0.0, 0.0, 0.3, 0.4]}, "ωB97M-V_log10_chance_per_collision": [0.0, -0.1, -0.5, -1.0], "ωB97M-V_limited_at_300_°C_by": "a saddle", "ωB97M-V_tunnelling_factor_at_the_highest_saddle": [1.0, 1.0, 1.0, 1.0]}, "doubts": ["Some of these results are doubtful; see the notes after them."], "notes_on_the_results": {"doubts": ["A stage of the singlet path has no saddle in DFT, and its rate takes that stage to be no bottleneck.", "Its highest saddle lies below the free reactants in electronic energy, where transition-state theory overstates the rate. No barrier was sought on the way into the complex before it."]}, "run_times": ["search over shapes, conformers and spins, with the learned potential OrbMol-v2, 2 runs (26 to 29 atoms): 114 to 180 s each on 16 vCPUs (AMD EPYC, Intel Xeon).", "ωB97X-D3(BJ) relaxations and vibrations, and single points in four functionals, in PySCF, 2 runs (26 to 29 atoms): 2,354 to 2,460 s each on 8 vCPUs (AMD EPYC).", "search over shapes, conformers and spins, with the learned potential OrbMol-v2, 2 runs (4 to 7 atoms): 13 to 23 s each on 4 vCPUs (AMD EPYC, Intel Xeon).", "ωB97X-D3(BJ) relaxations and vibrations, and single points in four functionals, in PySCF, 2 runs (4 to 7 atoms): 15 to 45 s each on 4 vCPUs (AMD EPYC).", "search for a reaction's path, with the learned potential OrbMol-v2, 2 runs (33 atoms): 1,872 to 2,096 s each on 16 vCPUs (AMD EPYC).", "ωB97X-D3(BJ) saddle search and vibrations, and single points in four functionals, in PySCF, 2 runs (33 atoms): 2,798 to 27,484 s each on 16 vCPUs (AMD EPYC).", "ωB97X-D3(BJ) relaxation of a complex, its vibrations, and single points in four functionals, in PySCF, 3 runs (33 atoms): 3,835 to 5,404 s each on 16 vCPUs (AMD EPYC)."]}